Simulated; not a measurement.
{"formula": "KCuF4", "space_group": "P2_1/c", "property": "Bader charges", "method": {"name": "r²SCAN, with Bader's analysis of the density", "program": "our DFT code", "known_error": "In our tests on over 100 crystals, our DFT code's and VASP's mean charges of an element differed by 0.01 e in the median, and by about 0.3 e at most, in perchlorates, where our DFT code's match a calculation with all the electrons."}, "notes": ["A Bader charge is not an oxidation state: in a salt it's usually smaller, and in an alloy it also counts how the atoms share the space.", "Our own script averages the atoms' charges, and gives any maximum of the density on a bond between two like atoms of a non-metal or metalloid to those atoms.", "The remaining notes are on the crystal's structure and ground state.", "In our tests on oxides and fluorides of Cu or Ag that is beyond divalent, the gap in r²SCAN was typically 45 to 65% narrower than HSE06's, which may itself be too wide."], "values": {"mean_charges_e": {"K": 0.92, "Cu": 1.61, "F": -0.63}, "mean_basin_volumes_Å3": {"K": 18.9, "Cu": 7.9, "F": 14.8}}, "structure": {"cell": {"a": 5.826, "b": 7.925, "c": 8.309, "beta": 110.93}, "sites": [["K", "4e", 0.4101, 0.2483, 0.3524], ["Cu", "2a", 0, 0, 0], ["Cu", "2c", 0, 0, 0.5], ["F", "4e", 0.0012, 0, 0.2143], ["F", "4e", 0.0694, 0.7182, 0.0173], ["F", "4e", 0.3166, 0.0468, 0.5795], ["F", "4e", 0.3191, 0.0394, 0.0792]], "relaxed_in": "r²SCAN", "starting_structure": "a guess, made by putting other elements into another crystal's structure, and relaxing or resizing it with learned potentials"}, "ground_state": {"method": "r²SCAN", "program": "our DFT code", "energy_above_hull_meV_per_atom": 23, "magnetic_order": "none"}, "notes_on_the_results": {"notes": ["The basins leave out 4% of the cell, where the density is under 0.001 electrons per bohr³.", "The remaining notes are on the crystal's structure and ground state.", "The crystal's relaxation began in space group P-1 with 24 atoms in the primitive cell, and ended within 0.03 Å of the higher symmetry of space group P2_1/c.", "The crystal lies 23 meV per atom above another structure of this formula, one from our own calculations in space group Cmcm."]}, "run_times": {"this_property": ["Our DFT code, r²SCAN single point with Bader charges (24 atoms, 120 k-points): 48 s on 16 vCPUs (Intel Xeon)."]}}